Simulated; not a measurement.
{"formula": "Ba3Ge2P4", "space_group": "C2/c", "property": "effective masses", "method": {"name": "r²SCAN+rVV10 without spin–orbit coupling or phonons, as the bare bands' conductivity masses, averaged over each edge's carriers at 300 K", "program": "The DFT code and BoltzTraP2 26.3.1", "known_error": "In our tests against HSE06 with spin–orbit coupling, r²SCAN's mean masses were 8% off for the electrons of 12 semiconductors and 13% off for the holes of nine, which were mostly too light."}, "notes": ["A carrier's mass is the harmonic mean over directions.", "The distance to the next band is the least at one k-point, among the states within 0.1 eV of the edge.", "Coordinates of k are in the reciprocal axes of the conventional cell."], "caution": "The crystal's structure or ground state is in some doubt; see the notes after the results.", "structure": {"cell": {"a": 9.5, "b": 17.186, "c": 7.557, "beta": 122.03}, "sites": [["Ba", "4e", 0, 0.0578, 0.25], ["Ba", "4e", 0, 0.5648, 0.25], ["Ba", "4e", 0, 0.8093, 0.25], ["Ge", "8f", 0.154, 0.3203, 0.3452], ["P", "8f", 0.2449, 0.1978, 0.2912], ["P", "8f", 0.2448, 0.4294, 0.2547]], "relaxed_in": "r²SCAN+rVV10", "starting_structure": "a guess, made by putting other elements into another crystal's structure, and relaxing or resizing it with learned potentials"}, "values": {"electron_mass_mₑ": 0.44, "electron_masses_by_direction_mₑ": {"along b": 0.28, "at 9° from a": 0.35, "at 9° from the normal to the ab plane": 2.6}, "electron_density_of_states_mass_mₑ": 0.61, "effective_density_of_conduction_states_at_300_K_per_cm3": 1.2e+19, "conduction_bottom_at": "Γ", "distance_to_the_next_conduction_band_eV": 0.74, "hole_mass_mₑ": 1.4, "hole_masses_by_direction_mₑ": {"along a": 1.0, "normal to the ab plane": 1.5, "along b": 2.2}, "hole_density_of_states_mass_mₑ": 2.2, "effective_density_of_valence_states_at_300_K_per_cm3": 8.2e+19, "valence_top_at": "near k = (0.35, 0, −0.43)", "distance_to_the_next_valence_band_eV": 0.19}, "ground_state": {"method": "r²SCAN+rVV10", "program": "dft", "energy_above_hull_meV_per_atom": 5, "magnetic_order": "none"}, "notes_on_the_results": {"notes": ["The remaining notes are on the crystal's structure and ground state.", "At its size, the gap in r²SCAN+rVV10 is typically 20 to 40% too narrow, by our tests, and can be under half the real one."]}, "run_times": {"this_property": ["r²SCAN+rVV10 single point with band energies, 7 runs (18 atoms, 48 k-points): from 9 s (bands at 1 k-point) to 64 s (bands at 320 k-points) on 16 vCPUs (AMD EPYC), summing to 4.0 min.", "BoltzTraP2, band interpolation and Boltzmann transport (18 atoms, 5 bands, 584 irreducible k-points): 15 s on 4 vCPUs (AMD EPYC).", "Together these used 66 vCPU-minutes."]}}